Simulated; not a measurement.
{"property": "segregation of a dopant, solute or vacancy to a planar fault", "host": "SiC", "host_structure": "4H", "fault": "stacking fault (4,1) on (0 0 0 1)", "guest": "As on a site of Si, at a charge of +1", "series": ["Guests on sites of Si at the stacking fault (4,1) on (0 0 0 1) in 4H-SiC"], "definition": "A segregation energy is that of the cell with the guest at a site, less that with it at the reference, 9.8 Å from the fault's middle. A negative one means that the fault binds the guest. The fault's numbers are Zhdanov's, counted towards the Si face. The cell has a uniform background of opposite charge, and no free carriers. The record is for this charge alone, which needn't be the stable one. The fault is polar: in r²SCAN an electron's potential energy steps by −0.068 eV across it, as the height rises towards the cation face. So a positive guest lies 0.068 eV higher anywhere above the fault, until free carriers screen the step. Its energies are shifted to count from the crystal on the other side, with the repeated cell's own field taken out. Every method takes r²SCAN's step, so they agree more than they otherwise would. The perfect crystal has two unlike sites, and the reference is the lower, which is cubic. Far from the fault the hexagonal one lies 0.000 eV higher in r²SCAN, and that much of such a site's energy isn't the fault's doing.", "method": "r²SCAN in VASP 6.6.1, with plane waves and PAW, in a fixed periodic cell of 216 sites, in which the faults lie 23 Å apart and the guest 10.7 Å from its images. The learned potential PET-MAD, which knows no charge, relaxed 24 starts, with the guest or its neighbours pushed off each site. r²SCAN relaxed every atom, from each ideal site, shaken and without symmetry. It took the PAW files C, Si and As, and our own optimiser moved the atoms. Any Bader charges are critic2's, on VASP's grid, and any moments are within the PAW spheres. The plane waves had a cutoff of 500 eV, with Gaussian smearing of 0.01 eV, and energies are taken to zero width. The k-mesh was 2×2×1, shifted off Γ. Each final structure was run with and without spin, unless it had closed shells and a gap of over 0.4 eV, and the lower state kept. HSE06 and PBEsol repeated the main sites as single points on r²SCAN's structures, at 500 and 500 eV. The structures were scaled by 1.001 for PBEsol, which brings the pure host to that functional's own volume. HSE06 began from r²SCAN's spin, at the one k-point (¼, ¼, ¼) and with a coarser grid for the orbitals, and its energies add r²SCAN's change from those to its own mesh and grid. There is no spin–orbit coupling, and no vibration or temperature. Neighbours are listed out to 2.30 Å, or to 1.22 times the nearest one's distance if that is more. The clean fault's and the perfect crystal's values are from smaller cells, with their own meshes and cutoffs. VASP's warning BRMIX is harmless where it comes from starting a charged cell with neutral atoms' densities.", "known_errors": "No segregation energy has been checked against a measurement. Wider or longer cells moved ten guests' energies by 0.003 eV (3%) on average, and at most by 0.019. A search with about three times the starts, and harder shakes, changed one of 32 cases drawn at random by over 0.01 eV: an interstitial H, by 0.08. None of those guests had a lone pair. Any checks and tests that are quoted were made in another program, our DFT code, on like cells. On 33 cases in semiconductors, the two programs' segregation energies differed on average by 0.005 eV (2%) in r²SCAN and 0.004 (2%) in HSE06, and at most by 0.04 of 1.5 eV.", "segregation_energy_on_the_site_nearest_the_fault's_middle_eV": {"r2SCAN": 0.089, "HSE06": 0.092, "PBEsol": 0.088}, "agreement": "The methods agree on the sign. They span 0.004, or 4% of their mean size.", "lowest_site_near_the_fault": {"height_ang": -4.72, "segregation_energy_eV": {"r2SCAN": -0.004, "HSE06": -0.005, "PBEsol": -0.004}}, "sites": [{"height_ang": 0.31, "segregation_energy_eV": {"r2SCAN": 0.089, "HSE06": 0.092, "PBEsol": 0.088}, "r2SCAN": {"without_the_guest": {"stacking": "cubic", "neighbours_ang": "3 C at 1.883, 1 C at 1.888"}, "neighbours_ang": "4 C at 1.927", "move_off_the_site_ang": 0.0, "bader_charge_e": 1.3, "gap_on_a_mesh_that_misses_the_band_edges_eV": 2.26}}, {"height_ang": -2.21, "segregation_energy_eV": {"r2SCAN": 0.021, "HSE06": 0.021, "PBEsol": 0.022}, "r2SCAN": {"without_the_guest": {"stacking": "cubic", "neighbours_ang": "3 C at 1.883, 1 C at 1.888"}, "neighbours_ang": "4 C at 1.927", "move_off_the_site_ang": 0.0, "bader_charge_e": 1.3, "gap_on_a_mesh_that_misses_the_band_edges_eV": 2.28}}, {"height_ang": 2.82, "segregation_energy_eV": {"r2SCAN": 0.134}, "r2SCAN": {"without_the_guest": {"stacking": "hexagonal", "neighbours_ang": "3 C at 1.885, 1 C at 1.893"}, "neighbours_ang": "3 C at 1.928, 1 C at 1.935", "move_off_the_site_ang": 0.0, "bader_charge_e": 1.3, "gap_on_a_mesh_that_misses_the_band_edges_eV": 2.32}}, {"height_ang": -4.72, "segregation_energy_eV": {"r2SCAN": -0.004, "HSE06": -0.005, "PBEsol": -0.004}, "r2SCAN": {"without_the_guest": {"stacking": "cubic", "neighbours_ang": "3 C at 1.882, 1 C at 1.888"}, "neighbours_ang": "4 C at 1.924", "move_off_the_site_ang": 0.01, "bader_charge_e": 1.3, "gap_on_a_mesh_that_misses_the_band_edges_eV": 2.37}}, {"height_ang": -9.76, "role": "the reference", "stands_at_eV": 0.0, "r2SCAN": {"without_the_guest": {"stacking": "cubic", "neighbours_ang": "3 C at 1.882, 1 C at 1.887"}, "neighbours_ang": "4 C at 1.923", "move_off_the_site_ang": 0.01, "bader_charge_e": 1.3, "gap_on_a_mesh_that_misses_the_band_edges_eV": 2.6}}, {"height_ang": 10.38, "segregation_energy_eV": {"r2SCAN": 0.068}, "r2SCAN": {"without_the_guest": {"stacking": "hexagonal", "neighbours_ang": "3 C at 1.885, 1 C at 1.893"}, "neighbours_ang": "3 C at 1.928, 1 C at 1.937", "move_off_the_site_ang": 0.0, "bader_charge_e": 1.3, "gap_on_a_mesh_that_misses_the_band_edges_eV": 2.61}}], "clean_fault_r2SCAN": {"energy_mJ_per_m2": 15.2, "expansion_along_the_normal_ang": -0.001, "volume_for_each_site_ang3": 10.31}, "perfect_crystal_r2SCAN": {"space_group": "P6_3mc (186)", "unstrained_cell_to_which_the_indices_refer": {"a_ang": 3.076, "b_ang": 3.076, "c_ang": 10.071, "alpha": 90.0, "beta": 90.0, "gamma": 120.0}, "bulk_modulus_at_fixed_shape_and_sites_GPa": 228, "unstrained_gap_on_its_own_denser_mesh_eV": 2.61}, "structures_r2SCAN": {"about": "The atoms are those nearest the guest, in Å from it, with z along the fault's normal.", "cell_ang": [[9.228, -5.328, 0.0], [0.0, 10.655, 0.0], [0.0, 0.0, 22.658]], "at_a_height_of_0.31_ang": ["As 0.000 0.000 0.000", "C -1.573 -0.908 -0.642", "C 0.000 1.816 -0.642", "C 1.573 -0.908 -0.642", "C 0.000 0.000 1.929", "Si 1.561 2.682 0.008", "Si 3.103 0.011 0.008", "Si -1.542 -2.693 0.008", "Si 1.542 -2.693 0.008", "Si -3.103 0.011 0.008", "Si -1.561 2.682 0.008", "Si -1.543 -0.891 -2.550", "Si 0.000 1.782 -2.550", "Si 1.543 -0.891 -2.550", "Si 1.561 0.901 2.539", "Si 0.000 -1.802 2.539", "Si -1.561 0.901 2.539"], "at_the_reference": ["As 0.000 0.000 0.000", "C -1.569 0.906 -0.644", "C 0.000 -1.812 -0.644", "C 1.569 0.906 -0.644", "C 0.000 0.000 1.925", "Si 1.542 2.693 0.002", "Si 3.103 -0.011 0.002", "Si -1.561 -2.682 0.002", "Si 1.561 -2.682 0.002", "Si -3.103 -0.011 0.002", "Si -1.542 2.693 0.002", "Si -1.561 -0.901 2.533", "Si 0.000 1.803 2.534", "Si 1.561 -0.901 2.533", "Si -1.545 0.892 -2.557", "Si 0.000 -1.784 -2.557", "Si 1.546 0.892 -2.558", "C 0.000 0.000 -3.150"]}, "run_times": ["r²SCAN relaxation of the perfect crystal, in VASP (8 atoms): 614 s on 16 vCPUs (AMD EPYC).", "r²SCAN relaxation of a fault, with single points of it and of the perfect crystal, in VASP, 2 runs (18 to 42 atoms): 239 to 619 s each on 32 vCPUs (AMD EPYC, Intel Xeon).", "a search of a guest's sites and forms on the learned potential PET-MAD (216 atoms): 89 s on 16 vCPUs (Intel Xeon).", "r²SCAN runs of the wide cell without a guest, in VASP, 2 runs (216 atoms): 496 to 3,154 s each on 32 vCPUs (AMD EPYC).", "r²SCAN relaxation and single point of a guest at one site, in VASP, 6 runs (216 atoms): 2,039 to 3,391 s each on 32 vCPUs (AMD EPYC).", "HSE06 single points on r²SCAN's structures, in VASP, 4 runs (216 atoms): 1,132 to 1,780 s each on 32 vCPUs (AMD EPYC).", "PBEsol search for the perfect crystal's volume, in VASP (8 atoms): 41 s on 16 vCPUs (AMD EPYC).", "PBEsol single points on r²SCAN's structures, in VASP, 4 runs (216 atoms): 190 to 320 s each on 32 vCPUs (AMD EPYC)."]}